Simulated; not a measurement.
{"series": "Reactions of TiH2Br2 in the gas: exchange at Ti–Br", "what_changes": "the other molecule", "about": "These values are gathered from the members' own records, and the series may have further members that aren't given here. A pair of members is compared in the methods that have both. The methods disagree on it if two put it in opposite orders, each by more than any stated margin, and it's otherwise too close to tell if one is within that margin. Signs are counted likewise. A percentage is null where the mean size is within the margin. Agreement between methods doesn't show that they're right.", "quantities": [{"quantity": "the reaction's enthalpy at 298 K, in kJ/mol", "methods_and_checks": ["Single points in def2-TZVPD in PySCF, on ωB97X-D3(BJ) structures (or in a few cases ωB97X-V's) that the learned potential OrbMol-v2 proposed, with harmonic thermal terms. Each is one reaction of free molecules in the gas, which was listed by rule, and the pair may react faster in another way. Against measurements on small molecules, ωB97M-V missed three of our five marks. Its reaction enthalpies are off by 7 kJ/mol on average (8%) in 27 cases with no transition metal, which passed, and by 20 (24%) in 14 with one, which missed. Its 16 rates of abstraction are off threefold on average, which passed. Its 12 other rates are off twentyfold, and their changes between like cases by 106%, which missed. The worst are its only two of transition metals: Ti(NMe2)4 with NH3 is ten million times too slow, for no known reason, and Fe(CO)4 with H2, which changes spin, 20,000 times too fast. Its 20 activation energies are off by 7 kJ/mol (42%), which missed. In that order CCSD(T), which lacks that Ti case, is off by 6%, 16%, elevenfold, eightfold and 21%. Four more cases have no calculated rate. Nearly all the rates are of silanes and germanes, and none is of Mo, W, Ru, Rh or Ir, nor of an exchange between centres, a silylation, an addition to an oxo or a transfer of O."], "members": [{"member": "TiH2Br2 + AlH3 → TiH3Br + AlH2Br", "note": "Its own record has doubts.", "ωB97M-V": 39.0, "PW6B95-D3(BJ)": 47.9, "PBE0-D3(BJ)": 47.4, "r²SCAN-D4": 52.6}, {"member": "TiH2Br2 + BH3 → TiH3Br + BH2Br", "note": "Its own record has doubts.", "ωB97M-V": 112.3, "PW6B95-D3(BJ)": 118.8, "PBE0-D3(BJ)": 117.0, "r²SCAN-D4": 124.6}, {"member": "TiH2Br2 + H2 → TiH3Br + HBr", "ωB97M-V": 187.9, "PW6B95-D3(BJ)": 200.0, "PBE0-D3(BJ)": 197.0, "r²SCAN-D4": 209.5}, {"member": "TiH2Br2 + SiH4 → TiH3Br + SiH3Br", "note": "Its own record has doubts.", "ωB97M-V": 116.7, "PW6B95-D3(BJ)": 126.7, "PBE0-D3(BJ)": 125.1, "r²SCAN-D4": 133.9}], "agreement": {"margin": 4.0, "all methods": {"on_each_member's_sign": {"agree": 4, "disagree": 0}, "on_each_pair's_order": {"agree": 6, "disagree": 0}}, "PW6B95-D3(BJ) against ωB97M-V": {"on_each_member's_sign": {"agree": 4, "disagree": 0}, "on_each_pair's_order": {"agree": 6, "disagree": 0}, "mean_difference": 9.37, "mean_absolute_difference_as_percent_of_the_mean_size": 8.2, "mean_absolute_difference_in_changes_between_members_as_percent_of_their_mean_size": 4.0}, "PBE0-D3(BJ) against ωB97M-V": {"on_each_member's_sign": {"agree": 4, "disagree": 0}, "on_each_pair's_order": {"agree": 6, "disagree": 0}, "mean_difference": 7.65, "mean_absolute_difference_as_percent_of_the_mean_size": 6.7, "mean_absolute_difference_in_changes_between_members_as_percent_of_their_mean_size": 2.9}, "r²SCAN-D4 against ωB97M-V": {"on_each_member's_sign": {"agree": 4, "disagree": 0}, "on_each_pair's_order": {"agree": 6, "disagree": 0}, "mean_difference": 16.2, "mean_absolute_difference_as_percent_of_the_mean_size": 14.2, "mean_absolute_difference_in_changes_between_members_as_percent_of_their_mean_size": 7.0}}}]}